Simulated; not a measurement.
{"series": "Ordered monolayers: R–OH → RO* + H*; bare α-Al₂O₃(0001); 2.56 molecules per nm²", "what_changes": "the tail", "about": "These values are gathered from the members' own records, and the series may have further members that aren't given here. A pair of members is compared in the methods that have both. The methods disagree on it if two put it in opposite orders, each by more than any stated margin, and it's otherwise too close to tell if one is within that margin. Signs are counted likewise. A percentage is null where the mean size is within the margin. Agreement between methods doesn't show that they're right.", "quantities": [{"quantity": "the energy of the equation, per molecule, in eV", "methods_and_checks": ["Plane-wave PAW DFT in VASP 6.6.1, at 0 K with no vibrations. rev-vdW-DF2 relaxed the structures, and r²SCAN+rVV10, optB88-vdW and BEEF-vdW are single points on those. These calculations missed our marks against measured monolayers, as their changes of work function are off by 69 to 87%, mostly too negative, and their energies are unchecked. A second, harder search of 55 random layers found a packing over 0.1 eV lower for 3 of them, by up to 0.3 eV (16%). It moved their changes of work function, which depend strongly on the packing, by about 0.14 eV (12%) on average, and by up to 1.6 eV."], "members": [{"member": "R = butyl", "rev-vdW-DF2": -2.17, "r²SCAN+rVV10": -2.31, "optB88-vdW": -2.39, "BEEF-vdW": -1.86}, {"member": "R = phenyl", "rev-vdW-DF2": -2.21, "r²SCAN+rVV10": -2.34, "optB88-vdW": -2.43, "BEEF-vdW": -1.85}, {"member": "R = octyl", "rev-vdW-DF2": -2.26, "r²SCAN+rVV10": -2.36, "optB88-vdW": -2.6, "BEEF-vdW": -2.11}, {"member": "R = 1H,1H,2H,2H-perfluorodecyl", "rev-vdW-DF2": -2.51, "r²SCAN+rVV10": -2.89, "optB88-vdW": -3.15, "BEEF-vdW": -2.33}, {"member": "R = dodecyl", "rev-vdW-DF2": -2.61, "r²SCAN+rVV10": -2.72, "optB88-vdW": -3.11, "BEEF-vdW": -2.27}, {"member": "R = octadecyl", "rev-vdW-DF2": -3.13, "r²SCAN+rVV10": -3.22, "optB88-vdW": -3.83, "BEEF-vdW": -2.68}], "agreement": {"margin": 0.1, "all methods": {"on_each_member's_sign": {"agree": 6, "disagree": 0}, "on_each_pair's_order": {"agree": 11, "disagree": 0, "too_close_to_tell": 4}}, "r²SCAN+rVV10 against rev-vdW-DF2": {"on_each_member's_sign": {"agree": 6, "disagree": 0}, "on_each_pair's_order": {"agree": 11, "disagree": 0, "too_close_to_tell": 4}, "mean_difference": -0.158, "mean_absolute_difference_as_percent_of_the_mean_size": 6.4, "mean_absolute_difference_in_changes_between_members_as_percent_of_their_mean_size": 25.4}, "optB88-vdW against rev-vdW-DF2": {"on_each_member's_sign": {"agree": 6, "disagree": 0}, "on_each_pair's_order": {"agree": 11, "disagree": 0, "too_close_to_tell": 4}, "mean_difference": -0.437, "mean_absolute_difference_as_percent_of_the_mean_size": 17.6, "mean_absolute_difference_in_changes_between_members_as_percent_of_their_mean_size": 61.1}, "BEEF-vdW against rev-vdW-DF2": {"on_each_member's_sign": {"agree": 6, "disagree": 0}, "on_each_pair's_order": {"agree": 11, "disagree": 0, "too_close_to_tell": 4}, "mean_difference": 0.298, "mean_absolute_difference_as_percent_of_the_mean_size": 12.0, "mean_absolute_difference_in_changes_between_members_as_percent_of_their_mean_size": 33.1}}}, {"quantity": "the change of work function, in eV", "methods_and_checks": ["Plane-wave PAW DFT in VASP 6.6.1, at 0 K with no vibrations. rev-vdW-DF2 relaxed the structures, and r²SCAN+rVV10, optB88-vdW and BEEF-vdW are single points on those. These calculations missed our marks against measured monolayers, as their changes of work function are off by 69 to 87%, mostly too negative, and their energies are unchecked. A second, harder search of 55 random layers found a packing over 0.1 eV lower for 3 of them, by up to 0.3 eV (16%). It moved their changes of work function, which depend strongly on the packing, by about 0.14 eV (12%) on average, and by up to 1.6 eV."], "members": [{"member": "R = butyl", "rev-vdW-DF2": -0.55, "r²SCAN+rVV10": -0.51, "optB88-vdW": -0.55, "BEEF-vdW": -0.47}, {"member": "R = phenyl", "rev-vdW-DF2": -0.42, "r²SCAN+rVV10": -0.38, "optB88-vdW": -0.43, "BEEF-vdW": -0.37}, {"member": "R = octyl", "rev-vdW-DF2": 1.05, "r²SCAN+rVV10": 1.14, "optB88-vdW": 1.06, "BEEF-vdW": 1.12}, {"member": "R = 1H,1H,2H,2H-perfluorodecyl", "rev-vdW-DF2": -0.22, "r²SCAN+rVV10": -0.18, "optB88-vdW": -0.22, "BEEF-vdW": -0.18}, {"member": "R = dodecyl", "rev-vdW-DF2": 0.25, "r²SCAN+rVV10": 0.31, "optB88-vdW": 0.26, "BEEF-vdW": 0.31}, {"member": "R = octadecyl", "rev-vdW-DF2": 0.33, "r²SCAN+rVV10": 0.38, "optB88-vdW": 0.33, "BEEF-vdW": 0.39}], "agreement": {"margin": 0.3, "all methods": {"on_each_member's_sign": {"agree": 4, "disagree": 0, "too_close_to_tell": 2}, "on_each_pair's_order": {"agree": 11, "disagree": 0, "too_close_to_tell": 4}}, "r²SCAN+rVV10 against rev-vdW-DF2": {"on_each_member's_sign": {"agree": 4, "disagree": 0, "too_close_to_tell": 2}, "on_each_pair's_order": {"agree": 12, "disagree": 0, "too_close_to_tell": 3}, "mean_difference": 0.0533, "mean_absolute_difference_as_percent_of_the_mean_size": 11.3, "mean_absolute_difference_in_changes_between_members_as_percent_of_their_mean_size": 3.0}, "optB88-vdW against rev-vdW-DF2": {"on_each_member's_sign": {"agree": 4, "disagree": 0, "too_close_to_tell": 2}, "on_each_pair's_order": {"agree": 12, "disagree": 0, "too_close_to_tell": 3}, "mean_difference": 0.00167, "mean_absolute_difference_as_percent_of_the_mean_size": 1.1, "mean_absolute_difference_in_changes_between_members_as_percent_of_their_mean_size": 1.2}, "BEEF-vdW against rev-vdW-DF2": {"on_each_member's_sign": {"agree": 4, "disagree": 0, "too_close_to_tell": 2}, "on_each_pair's_order": {"agree": 11, "disagree": 0, "too_close_to_tell": 4}, "mean_difference": 0.06, "mean_absolute_difference_as_percent_of_the_mean_size": 12.8, "mean_absolute_difference_in_changes_between_members_as_percent_of_their_mean_size": 2.4}}}]}